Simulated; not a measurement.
{"property": "binding of a point defect to a dislocation", "host": "Ta", "host_structure": "bcc", "dislocation": "1/2⟨111⟩ edge dislocation", "burgers_vector": "1/2⟨111⟩, 2.84 Å long", "line": "⟨112⟩", "glide_plane": "{110}", "defect": "Hf in place of Ta", "series": ["Substitutes for Ta, and its vacancy, at the 1/2⟨111⟩ edge dislocation in Ta, by defect", "Hf in place of Ta at the dislocations of Ta, by dislocation", "Substitutional Hf at the 1/2⟨111⟩ edge dislocation in bcc elements, by host"], "definition": "The defect's energy in the perfect crystal less that at its best place found at the core, each over the same cell without it, so that a positive value means attraction. The defect is defined by the atoms added and removed, and may take any shape.", "cell": "A periodic cell of 414 atoms, 8.0 Å long along the line, has two straight dislocations of opposite sign. Each lies 20 Å from the nearest other, and the cell was strained to cancel its mean normal stresses across the line, which leaves shear stresses of up to 0.3 GPa. One dislocation takes the defect.", "method": "Plane-wave PAW DFT in our DFT code, at 0 K, with no vibrations or spin–orbit coupling. Every run has a cutoff of 330 eV (the middle of its fade, and below the program's default for many elements), with our DFT code's larger frozen core for Ta, and Gaussian smearing of 0.25 eV. PBEsol relaxed the structures, at its own lattice. The values in r²SCAN and RPBE are single points on those, scaled to each one's own volume. Each supercell's energy follows our DFT code's search for lower electronic states, magnetic ones included. The reference is a perfect supercell of 216 atoms with the same length along the line. Forces are under 0.02 eV/Å, with the atoms over 11 Å across the line from the defect held, on a 1×1×2 k-mesh that is shifted by a quarter step. Half-shifted meshes of 2×2×8 and 3×3×8 in the two cells, run from the same moments with no new search, change PBEsol's binding by -0.01 eV, which is added to each method's value. They also decide between places within 0.08 eV.", "search": "At the core the learned potential PET-MAD made 47 relaxations, from unlike sites and from random leaps. DFT relaxed 6 structures: the lowest of those and some sites picked for their strain or bonding. The perfect crystal was searched likewise, with 1 in DFT.", "known_errors": "This kind of calculation narrowly missed its check against measurements. r²SCAN gave 9 of 13 bindings within a factor of 1.5 (median error 18%), while H in Al, N in Fe, O in Ta and Ag in Al were 36 to 70% too weak. Differences between like cases had 13 of 16 signs right, but a median error of 53%, where 50% was allowed. That covers only the hosts Al, Fe, Ni, Cu, Ag, Ta and W. In a test with embedded-atom potentials, this cell bound a vacancy 8% more strongly in W and 2% more strongly in Fe than a cell over twice as wide. In 5 DFT repeats, a line at least half as long again changed the binding by 0.015 eV (3%) on average. In 11 random cases, a search twice as wide and from another seed changed none by over 0.03 eV (3%). On nine bindings in Al, Cu, Mo and W, eight of them in smaller cells, r²SCAN in VASP differed by 0.012 eV (2%) on average, and by at most 0.035 eV (9%). On 27 in Al, Nb and Ta it differed by 0.029 eV (4%) on average, and most for Fe, whose moments differed too: by 0.12 eV (14%) in Ta, and by 0.23 eV in Nb, where our DFT code found no binding. In 58 tests of r²SCAN, PBEsol and RPBE on small cells, these settings gave forces within 0.5% of those at 600 eV with the default cores.", "binding_energy_eV": {"PBEsol": 0.52, "r²SCAN": 0.52, "RPBE": 0.5}, "agreement": "All find attraction. They span 0.02 eV, or 4% of their mean size.", "by_place": {"about": "PBEsol's binding at each unlike place that it relaxed, on the relaxations' mesh, plus the finer meshes' change of the best place's binding. So the other rows can be 0.1 eV off.", "columns": ["x from the core's middle (Å)", "y", "the clean site's volume (% over the crystal's)", "nearest atoms", "binding (eV)"], "rows": [[-0.6, 1.8, 11.4, "14 Ta at 2.87–3.48 Å", 0.52], [0.5, 1.8, 11.5, "14 Ta at 2.87–3.48 Å", 0.52], [1.5, 1.8, 10.3, "13 Ta at 2.86–3.43 Å", 0.47], [-14.5, 0.0, -0.3, "14 Ta at 2.88–3.28 Å", -0.01, "between the dislocations"], [-1.8, -0.6, -3.3, "11 Ta at 2.62–3.23 Å", -0.04], [0.0, -3.1, -3.8, "14 Ta at 2.74–3.35 Å", -0.11]]}, "structures_in_PBEsol": {"about": "Of the main states. Atoms are given in Å from the guest, with z along the line, and at the core y normal to {110}. The crystal's nearest neighbours are 2.84 Å apart. A Löwdin charge depends on its basis, and suits only a comparison of the two places.", "clean_core": {"atoms_unlike_the_crystal's_by_common_neighbour_analysis_in_8.04_ang_of_line": {"other": 13}}, "at_the_core": {"ang_from_the_core's_middle": 1.9, "side": "away from the extra half-plane (stretched)", "clean_site's_Voronoi_volume_percent_over_the_crystal's": 11.4, "nearest_atoms": "14 Ta at 2.87–3.48 Å", "ang_off_its_site": 0.07, "host_atoms_that_moved_over_0.3_bonds": 0, "Lowdin_charge_e": 0.03, "moment_added_to_the_cell_muB": 0.0, "atoms": ["Hf 0.00 0.00 0.00", "Ta 1.05 2.31 -1.34", "Ta -1.01 2.32 1.36", "Ta -0.36 -2.48 -1.43", "Ta 0.50 -2.48 1.39", "Ta -1.15 -0.01 -2.77", "Ta 1.16 -0.02 2.78", "Ta -3.24 0.12 -0.03", "Ta 3.27 0.07 0.07", "Ta -1.99 2.29 -1.35", "Ta 2.03 2.26 1.37", "Ta -2.09 -2.39 1.17", "Ta 2.21 0.02 -2.60", "Ta -2.18 0.05 2.63", "Ta 2.21 -2.43 -1.15", "Ta -2.94 -2.30 -1.47", "Ta 3.08 -2.36 1.52"]}, "in_the_perfect_crystal": {"nearest_atoms": "14 Ta at 2.89–3.28 Å", "ang_off_its_site": 0.0, "host_atoms_that_moved_over_0.3_bonds": 0, "Lowdin_charge_e": -0.05, "moment_added_to_the_cell_muB": 0.0, "atoms": ["Hf 0.00 0.00 0.00", "Ta -0.96 0.00 -2.73", "Ta 0.96 0.00 2.73", "Ta -2.89 0.00 0.00", "Ta 0.96 -2.36 -1.36", "Ta 2.89 0.00 0.00", "Ta -0.96 2.37 1.36", "Ta -0.96 -2.37 1.36", "Ta 0.96 2.37 -1.36", "Ta 1.90 0.00 -2.66", "Ta -1.90 0.00 2.66", "Ta -1.89 -2.32 -1.34", "Ta 1.89 2.32 1.34", "Ta -1.89 2.32 -1.34", "Ta 1.89 -2.32 1.34"]}}, "run_times": ["PBEsol relaxation of the host alone in the dipole's cell, with a search for lower electronic states, in our DFT code (414 atoms): 88 s on one H200.", "a search of a defect's sites and shapes, with the learned potential PET-MAD, 2 runs (216 to 414 atoms): 51 to 88 s each on 16 vCPUs (AMD EPYC).", "PBEsol relaxation of the defect in the dipole's cell, with a search for lower electronic states, in our DFT code, 5 runs (414 atoms): 81 to 100 s each on one H200.", "PBEsol relaxation of the defect in the dipole's cell, with a search for lower electronic states, in our DFT code (414 atoms): 85 s on one H100.", "PBEsol single point of the host alone in the dipole's cell, on a finer mesh, in our DFT code (414 atoms): 34 s on one H100.", "PBEsol single point of the defect in the dipole's cell, on a finer mesh, in our DFT code, 2 runs (414 atoms): 38 s each on one H200.", "PBEsol single point of the defect in the dipole's cell, on a finer mesh, in our DFT code (414 atoms): 40 s on one H100.", "r²SCAN single point of the defect in the dipole's cell, with a search for lower electronic states, in our DFT code (414 atoms): 123 s on one H100.", "r²SCAN single point of the host alone in the dipole's cell, with a search for lower electronic states, in our DFT code (414 atoms): 118 s on one H100.", "RPBE single point of the defect in the dipole's cell, with a search for lower electronic states, in our DFT code (414 atoms): 71 s on one H100.", "RPBE single point of the host alone in the dipole's cell, with a search for lower electronic states, in our DFT code (414 atoms): 64 s on one H200.", "PBEsol relaxation of the host alone in the perfect supercell, with a search for lower electronic states, in our DFT code (216 atoms): 687 s on 16 vCPUs (AMD EPYC).", "PBEsol relaxation of the defect in the perfect supercell, with a search for lower electronic states, in our DFT code (216 atoms): 995 s on 16 vCPUs (AMD EPYC).", "PBEsol single point of the host alone in the perfect supercell, on a finer mesh, in our DFT code (216 atoms): 20 s on one H200.", "PBEsol single point of the defect in the perfect supercell, on a finer mesh, in our DFT code (216 atoms): 24 s on one H200.", "r²SCAN single point of the defect in the perfect supercell, with a search for lower electronic states, in our DFT code (216 atoms): 1,323 s on 16 vCPUs (AMD EPYC).", "r²SCAN single point of the host alone in the perfect supercell, with a search for lower electronic states, in our DFT code (216 atoms): 1,145 s on 16 vCPUs (AMD EPYC).", "RPBE single point of the defect in the perfect supercell, with a search for lower electronic states, in our DFT code (216 atoms): 922 s on 16 vCPUs (AMD EPYC).", "RPBE single point of the host alone in the perfect supercell, with a search for lower electronic states, in our DFT code (216 atoms): 814 s on 16 vCPUs (AMD EPYC)."]}